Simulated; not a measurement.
{"series": "Diffusion of In in place of Rh, with one Rh vacancy, along grain boundaries of RhAl (CsCl type)", "what_changes": "the boundary", "about": "These values are gathered from the members' own records, and the series may have further members that aren't given here. A pair of members is compared in the methods that have both. The methods disagree on it if two put it in opposite orders, each by more than any stated margin, and it's otherwise too close to tell if one is within that margin. Signs are counted likewise. A percentage is null where the mean size is within the margin. Agreement between methods doesn't show that they're right.", "quantities": [{"quantity": "migration barrier in the easiest direction, in eV", "methods_and_checks": ["r²SCAN forms and saddles in the DFT code, from a learned potential's search, with the other methods as single points on those structures, scaled to their own lattices. They're at 0 K, with one defect in a small periodic cell. Each migration barrier counts from the lowest state in its own cell, so a boundary that binds the mover can have a higher one than the crystal and still carry more. A migration barrier leaves out the cost of forming the defect. Antisites weren't sought beside a guest, while one of the host's own defects stands for any small group that was found with that atom less or more. Too few measurements could be compared to pass or fail our migration barriers in conducting compounds. The mean error of r²SCAN was 1.56 eV for 3 loosely measured activation energies of guests in films of TiN (205% of their size, with all of ours too high). Such measurements disagree widely, and a film may have open gaps between its grains."], "members": [{"member": "Σ3 (112)[1-10] symmetric tilt boundary", "note": "At the boundary its lowest form is Al on Rh, In on Al and an empty site of Rh, which in r²SCAN is 0.01 eV under the lowest listed one with no antisite. For In in place of Rh, with one Rh vacancy, at the boundary: in this narrow cell it can travel through its periodic image, by a closed row of displaced atoms or by leaving a part of itself behind, which is no lone defect's route. Such forms, and the hops whose proposed paths do so, were set aside. For In in place of Rh, with one Rh vacancy, at the boundary: its lowest form has an atom on another element's site, and might come apart. Such forms weren't sought systematically, so other cells may have one that was missed. The relaxed hops of its routes don't pass that form, so its barriers assume equilibrium between the forms, and leaving it may take more.", "r²SCAN": 3.65, "PBEsol": 3.56, "RPBE": 3.17}, {"member": "Σ5 (310)[001] symmetric tilt boundary", "r²SCAN": 2.06, "PBEsol": 2.1, "RPBE": 1.89}, {"member": "Σ3 (111)[1-10] symmetric tilt boundary", "note": "For In in place of Rh, with one Rh vacancy, at the boundary: its route along [1-10] passes a form with an atom on another element's site, and such routes weren't sought systematically.", "r²SCAN": 1.97, "PBEsol": 1.87, "RPBE": 1.64}], "agreement": {"margin": 0.05, "all methods": {"on_each_member's_sign": {"agree": 3, "disagree": 0}, "on_each_pair's_order": {"agree": 3, "disagree": 0}}, "PBEsol against r²SCAN": {"on_each_member's_sign": {"agree": 3, "disagree": 0}, "on_each_pair's_order": {"agree": 3, "disagree": 0}, "mean_difference": -0.05, "mean_absolute_difference_as_percent_of_the_mean_size": 3.0, "mean_absolute_difference_in_changes_between_members_as_percent_of_their_mean_size": 8.3}, "RPBE against r²SCAN": {"on_each_member's_sign": {"agree": 3, "disagree": 0}, "on_each_pair's_order": {"agree": 3, "disagree": 0}, "mean_difference": -0.327, "mean_absolute_difference_as_percent_of_the_mean_size": 12.8, "mean_absolute_difference_in_changes_between_members_as_percent_of_their_mean_size": 18.5}}}, {"quantity": "segregation energy of the lowest state, in eV (negative where it's bound)", "methods_and_checks": ["r²SCAN forms and saddles in the DFT code, from a learned potential's search, with the other methods as single points on those structures, scaled to their own lattices. They're at 0 K, with one defect in a small periodic cell. Each migration barrier counts from the lowest state in its own cell, so a boundary that binds the mover can have a higher one than the crystal and still carry more. A migration barrier leaves out the cost of forming the defect. Antisites weren't sought beside a guest, while one of the host's own defects stands for any small group that was found with that atom less or more. Too few measurements could be compared to pass or fail our migration barriers in conducting compounds. The mean error of r²SCAN was 1.56 eV for 3 loosely measured activation energies of guests in films of TiN (205% of their size, with all of ours too high). Such measurements disagree widely, and a film may have open gaps between its grains. "], "members": [{"member": "Σ3 (112)[1-10] symmetric tilt boundary", "note": "At the boundary its lowest form is Al on Rh, In on Al and an empty site of Rh, which in r²SCAN is 0.01 eV under the lowest listed one with no antisite. For In in place of Rh, with one Rh vacancy, at the boundary: in this narrow cell it can travel through its periodic image, by a closed row of displaced atoms or by leaving a part of itself behind, which is no lone defect's route. Such forms, and the hops whose proposed paths do so, were set aside. For In in place of Rh, with one Rh vacancy, at the boundary: its lowest form has an atom on another element's site, and might come apart. Such forms weren't sought systematically, so other cells may have one that was missed. The relaxed hops of its routes don't pass that form, so its barriers assume equilibrium between the forms, and leaving it may take more.", "r²SCAN": -2.04, "PBEsol": -1.92, "RPBE": -1.83}, {"member": "Σ5 (310)[001] symmetric tilt boundary", "r²SCAN": -3.22, "PBEsol": -3.23, "RPBE": -3.08}, {"member": "Σ3 (111)[1-10] symmetric tilt boundary", "note": "For In in place of Rh, with one Rh vacancy, at the boundary: its route along [1-10] passes a form with an atom on another element's site, and such routes weren't sought systematically.", "r²SCAN": -2.85, "PBEsol": -2.78, "RPBE": -2.56}], "agreement": {"margin": 0.05, "all methods": {"on_each_member's_sign": {"agree": 3, "disagree": 0}, "on_each_pair's_order": {"agree": 3, "disagree": 0}}, "PBEsol against r²SCAN": {"on_each_member's_sign": {"agree": 3, "disagree": 0}, "on_each_pair's_order": {"agree": 3, "disagree": 0}, "mean_difference": 0.06, "mean_absolute_difference_as_percent_of_the_mean_size": 2.5, "mean_absolute_difference_in_changes_between_members_as_percent_of_their_mean_size": 11.0}, "RPBE against r²SCAN": {"on_each_member's_sign": {"agree": 3, "disagree": 0}, "on_each_pair's_order": {"agree": 3, "disagree": 0}, "mean_difference": 0.213, "mean_absolute_difference_as_percent_of_the_mean_size": 7.9, "mean_absolute_difference_in_changes_between_members_as_percent_of_their_mean_size": 12.7}}}, {"quantity": "migration barrier in the easiest direction less the perfect crystal's, in eV", "methods_and_checks": ["r²SCAN forms and saddles in the DFT code, from a learned potential's search, with the other methods as single points on those structures, scaled to their own lattices. They're at 0 K, with one defect in a small periodic cell. Each migration barrier counts from the lowest state in its own cell, so a boundary that binds the mover can have a higher one than the crystal and still carry more. A migration barrier leaves out the cost of forming the defect. Antisites weren't sought beside a guest, while one of the host's own defects stands for any small group that was found with that atom less or more. Too few measurements could be compared to pass or fail our migration barriers in conducting compounds. The mean error of r²SCAN was 1.56 eV for 3 loosely measured activation energies of guests in films of TiN (205% of their size, with all of ours too high). Such measurements disagree widely, and a film may have open gaps between its grains."], "members": [{"member": "Σ3 (112)[1-10] symmetric tilt boundary", "note": "At the boundary its lowest form is Al on Rh, In on Al and an empty site of Rh, which in r²SCAN is 0.01 eV under the lowest listed one with no antisite. For In in place of Rh, with one Rh vacancy, at the boundary: in this narrow cell it can travel through its periodic image, by a closed row of displaced atoms or by leaving a part of itself behind, which is no lone defect's route. Such forms, and the hops whose proposed paths do so, were set aside. For In in place of Rh, with one Rh vacancy, at the boundary: its lowest form has an atom on another element's site, and might come apart. Such forms weren't sought systematically, so other cells may have one that was missed. The relaxed hops of its routes don't pass that form, so its barriers assume equilibrium between the forms, and leaving it may take more.", "r²SCAN": 0.09, "PBEsol": 0.08, "RPBE": 0.08}, {"member": "Σ5 (310)[001] symmetric tilt boundary", "r²SCAN": -1.49, "PBEsol": -1.37, "RPBE": -1.2}, {"member": "Σ3 (111)[1-10] symmetric tilt boundary", "note": "For In in place of Rh, with one Rh vacancy, at the boundary: its route along [1-10] passes a form with an atom on another element's site, and such routes weren't sought systematically.", "r²SCAN": -1.59, "PBEsol": -1.6, "RPBE": -1.45}], "agreement": {"margin": 0.05, "all methods": {"on_each_member's_sign": {"agree": 3, "disagree": 0}, "on_each_pair's_order": {"agree": 3, "disagree": 0}}, "PBEsol against r²SCAN": {"on_each_member's_sign": {"agree": 3, "disagree": 0}, "on_each_pair's_order": {"agree": 3, "disagree": 0}, "mean_difference": 0.0333, "mean_absolute_difference_as_percent_of_the_mean_size": 4.4, "mean_absolute_difference_in_changes_between_members_as_percent_of_their_mean_size": 7.7}, "RPBE against r²SCAN": {"on_each_member's_sign": {"agree": 3, "disagree": 0}, "on_each_pair's_order": {"agree": 3, "disagree": 0}, "mean_difference": 0.14, "mean_absolute_difference_as_percent_of_the_mean_size": 13.9, "mean_absolute_difference_in_changes_between_members_as_percent_of_their_mean_size": 17.9}}}, {"quantity": "activation energy of that mover's dilute flux in the easiest direction less the perfect crystal's, in eV (with the segregation energy counted)", "methods_and_checks": ["r²SCAN forms and saddles in the DFT code, from a learned potential's search, with the other methods as single points on those structures, scaled to their own lattices. They're at 0 K, with one defect in a small periodic cell. Each migration barrier counts from the lowest state in its own cell, so a boundary that binds the mover can have a higher one than the crystal and still carry more. A migration barrier leaves out the cost of forming the defect. Antisites weren't sought beside a guest, while one of the host's own defects stands for any small group that was found with that atom less or more. Too few measurements could be compared to pass or fail our migration barriers in conducting compounds. The mean error of r²SCAN was 1.56 eV for 3 loosely measured activation energies of guests in films of TiN (205% of their size, with all of ours too high). Such measurements disagree widely, and a film may have open gaps between its grains. "], "members": [{"member": "Σ3 (112)[1-10] symmetric tilt boundary", "note": "At the boundary its lowest form is Al on Rh, In on Al and an empty site of Rh, which in r²SCAN is 0.01 eV under the lowest listed one with no antisite. For In in place of Rh, with one Rh vacancy, at the boundary: in this narrow cell it can travel through its periodic image, by a closed row of displaced atoms or by leaving a part of itself behind, which is no lone defect's route. Such forms, and the hops whose proposed paths do so, were set aside. For In in place of Rh, with one Rh vacancy, at the boundary: its lowest form has an atom on another element's site, and might come apart. Such forms weren't sought systematically, so other cells may have one that was missed. The relaxed hops of its routes don't pass that form, so its barriers assume equilibrium between the forms, and leaving it may take more.", "r²SCAN": -1.95, "PBEsol": -1.83, "RPBE": -1.75}, {"member": "Σ5 (310)[001] symmetric tilt boundary", "r²SCAN": -4.72, "PBEsol": -4.6, "RPBE": -4.28}, {"member": "Σ3 (111)[1-10] symmetric tilt boundary", "note": "For In in place of Rh, with one Rh vacancy, at the boundary: its route along [1-10] passes a form with an atom on another element's site, and such routes weren't sought systematically.", "r²SCAN": -4.44, "PBEsol": -4.38, "RPBE": -4.01}], "agreement": {"margin": 0.05, "all methods": {"on_each_member's_sign": {"agree": 3, "disagree": 0}, "on_each_pair's_order": {"agree": 3, "disagree": 0}}, "PBEsol against r²SCAN": {"on_each_member's_sign": {"agree": 3, "disagree": 0}, "on_each_pair's_order": {"agree": 3, "disagree": 0}, "mean_difference": 0.1, "mean_absolute_difference_as_percent_of_the_mean_size": 2.7, "mean_absolute_difference_in_changes_between_members_as_percent_of_their_mean_size": 2.2}, "RPBE against r²SCAN": {"on_each_member's_sign": {"agree": 3, "disagree": 0}, "on_each_pair's_order": {"agree": 3, "disagree": 0}, "mean_difference": 0.357, "mean_absolute_difference_as_percent_of_the_mean_size": 9.6, "mean_absolute_difference_in_changes_between_members_as_percent_of_their_mean_size": 8.7}}}]}